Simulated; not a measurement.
{"material": "Cc Cu₂SiS₃(010) on Pm-3m Na₃OCl(110)", "family": "junctions of semiconductors and insulators", "design": {"substrate": "Na3OCl", "film": "Cu2SiS3", "fit": 1}, "method": "One abrupt interface between two stoichiometric slabs in vacuum, at 0 K, with the film strained to the substrate. Each crystal was relaxed beforehand in r²SCAN+rVV10 in VASP. The learned potential PET-MAD ranked its faces and endings, and with D3 chose the arrangement, and but for a ferromagnet set the film's thinning and inner displacements and each slab's far face, which DFT holds as they are. r²SCAN+rVV10 in our DFT code (PAW, 480 eV, dipole correction) relaxed up to 6 Å on each side of the interface, and the same atoms of each slab alone, for up to three pairs of endings. The values are those of the pair with the highest work of separation less what its two cuts cost in the potential. Band edges are those of the unstrained bulk crystals in HSE06, plus any spin–orbit shift from r²SCAN in VASP, lined up by the atoms' potentials in each slab's middle, and followed to the interface along any field there.", "check_against_measurements": {"summary": "The valence offsets were compared with published measurements on 103 pairs, whatever face was measured, and the conduction offsets on 40, many of them derived from measured gaps. They were 0.91 and 0.93 eV off (root mean square). Half of the valence offsets were within 0.38 eV, but 19 missed by over 1 eV, and the worst by 3.9 eV. Sorted afterwards, those with a face that is said to be made neutral by a partly filled plane, or with a warning of a field, did no better than predicting no change, and those with a gap of over 6 eV were about 1.2 eV off. The work and the dipole are unchecked. About a fifth of the library was added after this comparison: most of its magnets, ordered alloys and semimetals, every crystal of over 24 atoms, and those with Pr, Nd or a noble gas.", "properties": {"valence offset": {"bar": "missed, with a mean error in a change of 0.92 eV, against a bar of 0.35 and 1.76 for predicting no change", "least_change_taken_as_resolved": "0.95 eV"}, "conduction offset": {"bar": "missed, with a mean error in a change of 0.70 eV, against a bar of 0.35 and 1.42 for predicting no change", "least_change_taken_as_resolved": "0.95 eV"}}}, "known_limit": "An outer plane is only partly filled on Na₃OCl(110) (which keeps Na of a plane of Na₂). Such a face's bare levels may be far from a real surface's, and so may the line-up where the crystals hardly bond. The comparison with measurements didn't count these among its partly filled polar planes. Our DFT code often warns that a k-mesh, which is shifted off Γ, lacks the crystal's symmetry. For 107 bulk crystals with that warning, the HSE06 gaps were within 0.1 eV of VASP's. Its effect on the slabs is untested.", "warnings": ["Nothing tests whether the two crystals would react, or whether this interface could be grown. Other faces, endings or oxygen contents can give very different values."], "caution": "Some of these results are doubtful; see the notes after them.", "substrate": {"formula": "Na3OCl", "space_group": "Pm-3m", "lattice_lengths_A": [4.433, 4.433, 4.433], "face": "(110)", "cells_in_the_ending": 1, "outer_planes_before_relaxing": "Na, NaOCl at 1.6 Å", "hse06_gap_eV": 3.66, "spin_orbit_coupling_included": false, "bare_ionisation_energy_eV": 3.74, "bare_electron_affinity_eV": 0.07}, "film": {"formula": "Cu2SiS3", "space_group": "Cc", "lattice_lengths_A": [6.284, 11.067, 6.266], "face": "(010)", "cells_in_the_ending": 1, "outer_planes_before_relaxing": "CuSiS₂, Cu₂S₂ at 1.9 Å", "hse06_gap_eV": 2.51, "spin_orbit_coupling_included": true, "bare_ionisation_energy_eV": 6.07, "bare_electron_affinity_eV": 3.57}, "fit": "3 cells of Cu₂SiS₃(010) on 4 of Na₃OCl(110), with [001] along [1-10], in 111.2 Å² and 264 atoms; the film is strained by +0.6% and −1.5% in the plane and +0.1% along its normal", "values": {"valence_offset_eV": -0.73, "conduction_offset_eV": -1.88, "work_of_separation_J_per_m2": 0.33, "shortest_distance_across_A": 2.73, "interface_dipole_eV": 1.61, "alignment": "staggered (type II), with the lower conduction edge in Cu₂SiS₃ and the higher valence edge in Na₃OCl"}, "standard_errors": {}, "definitions": {"valence_offset_eV": "The film's valence edge less the substrate's.", "conduction_offset_eV": "The film's conduction edge less the substrate's.", "work_of_separation_J_per_m2": "The energy to part the interface into two relaxed slabs, with the film still strained.", "shortest_distance_across_A": "The shortest distance between an atom of the substrate and one of the film.", "interface_dipole_eV": "How far joining raises the film's levels against the substrate's, from where a common vacuum level puts them."}, "search": ["the learned potential PET-MAD, with D3's dispersion, relaxed 32 placings, and has a work of separation of 0.58 J/m² for this one", "Na₃OCl ends, before relaxing and in one cell of its face, in Na, NaOCl at 1.6 Å", "Cu₂SiS₃ ends, before relaxing and in one cell of its face, in CuSiS₂, Cu₂S₂ at 1.9 Å"], "other_endings": [], "bonding": "shortest distance across 2.73 Å (S–Na, the film's atom first); contacts within 1.17 times their covalent radii and 0.7 Å of both atoms' shortest: S–Na 5.4 per nm² at 2.73–3.11 Å, Cu–Na 0.9 per nm² at 3.11 Å", "structure": {"cell_A": [[0.0, 6.269, 0.0], [-17.731, 0.0, 0.0], [0.0, 0.0, 56.0]], "symbols": "Na Na O Cl Na Na Na O Cl Na Na Na O Cl Na Na Na O Cl Na Na Na O Cl Na Na Na O Cl Na Na Na O Cl Na Na Na O Cl Na Na Na O Cl Na Na Na O Cl Na Na Na O Cl Na Na Na O Cl Na Na Na O Cl Na Na Na O Cl Na Na Na O Cl Na Na Na O Cl Na Na Na O Cl Na Na Na O Cl Na Na Na O Cl Na Na Na O Cl Na Na Na O Cl Na Na Na O Cl Na Na Na O Cl Na Na Na O Cl Na S S Si Cu S Cu Cu S Cu Si S S S S Si Cu S Cu Cu S Cu Si S S S S Si Cu S Cu Cu S Cu Si S S S S Si Cu S Cu Cu S Cu Si S S S S Si Cu S Cu Cu S Cu Si S S S S Si Cu S Cu Cu S Cu Si S S S S Si Cu S Cu Cu S Cu Si S S S S Si Cu S Cu Cu S Cu Si S S S S Si Cu S Cu Cu S Cu Si S S S S Si Cu S Cu Cu S Cu Si S S S S Si Cu S Cu Cu S Cu Si S S S S Si Cu S Cu Cu S Cu Si S S", "substrate_atoms": 120, "positions_from_the_learned_potential_A": [[-11.08, 1.95, 7.6], [-13.29, 5.99, 8.44], [-11.08, 0.06, 8.61], [-13.29, 3.15, 8.64], [-11.08, 4.52, 9.96], [-11.08, 1.29, 10.45], [-13.3, 3.16, 11.73], [-11.08, 3.12, 11.72], [-13.3, 6.25, 11.82], [-11.08, 1.57, 13.32], [-11.08, 4.7, 13.32], [-13.3, 0.0, 14.89], [-11.08, 0.0, 14.89], [-13.3, 3.13, 14.89], [-11.08, 4.7, 16.45], [-11.08, 1.57, 16.45], [-13.3, 3.13, 18.02], [-11.08, 3.13, 18.02], [-13.3, 0.0, 18.02], [-11.08, 1.57, 19.59], [-11.08, 4.7, 19.59], [-13.29, 6.25, 21.25], [-11.07, 6.24, 21.16], [-13.29, 3.18, 20.91], [-11.04, 4.39, 22.48], [-11.06, 1.3, 22.99], [-13.27, 2.78, 24.59], [-11.05, 3.11, 24.26], [-13.3, 6.15, 24.13], [-10.95, 4.99, 25.31], [-6.64, 1.95, 7.6], [-8.86, 5.99, 8.44], [-6.65, 0.06, 8.61], [-8.86, 3.15, 8.64], [-6.65, 4.52, 9.96], [-6.65, 1.29, 10.45], [-8.86, 3.16, 11.73], [-6.65, 3.12, 11.72], [-8.87, 6.25, 11.82], [-6.65, 1.57, 13.32], [-6.65, 4.7, 13.32], [-8.87, 0.0, 14.89], [-6.65, 0.0, 14.89], [-8.87, 3.13, 14.89], [-6.65, 4.7, 16.45], [-6.65, 1.57, 16.45], [-8.87, 3.13, 18.02], [-6.65, 3.13, 18.02], [-8.87, 0.0, 18.02], [-6.65, 1.57, 19.59], [-6.65, 4.7, 19.59], [-8.85, 0.04, 21.21], [-6.64, 6.27, 21.15], [-8.84, 3.15, 20.92], [-6.67, 4.52, 22.61], [-6.63, 1.41, 22.96], [-8.86, 2.7, 24.74], [-6.65, 3.16, 24.35], [-8.8, 6.2, 24.04], [-6.68, 5.02, 25.53], [-2.21, 1.95, 7.6], [-4.43, 5.99, 8.44], [-2.21, 0.06, 8.61], [-4.43, 3.15, 8.64], [-2.21, 4.52, 9.96], [-2.22, 1.29, 10.45], [-4.43, 3.16, 11.73], [-2.21, 3.12, 11.72], [-4.44, 6.25, 11.82], [-2.22, 1.57, 13.32], [-2.22, 4.7, 13.32], [-4.43, 0.0, 14.89], [-2.22, 0.0, 14.89], [-4.43, 3.13, 14.89], [-2.22, 4.7, 16.45], [-2.22, 1.57, 16.45], [-4.43, 3.13, 18.02], [-2.22, 3.13, 18.02], [-4.43, 0.0, 18.02], [-2.22, 1.57, 19.59], [-2.22, 4.7, 19.59], [-4.43, 0.01, 21.25], [-2.22, 6.26, 21.17], [-4.45, 3.16, 20.94], [-2.21, 4.44, 22.53], [-2.22, 1.34, 23.01], [-4.42, 2.75, 24.72], [-2.21, 3.15, 24.3], [-4.48, 6.17, 24.14], [-2.22, 5.01, 25.41], [-15.51, 1.95, 7.6], [-17.73, 5.99, 8.44], [-15.51, 0.06, 8.61], [-17.73, 3.15, 8.64], [-15.51, 4.52, 9.96], [-15.52, 1.29, 10.45], [-17.73, 3.16, 11.73], [-15.51, 3.12, 11.72], [-0.0, 6.25, 11.82], [-15.51, 1.57, 13.32], [-15.51, 4.7, 13.32], [0.0, 0.0, 14.89], [-15.51, 0.0, 14.89], [0.0, 3.13, 14.89], [-15.51, 4.7, 16.45], [-15.51, 1.57, 16.45], [0.0, 3.13, 18.02], [-15.51, 3.13, 18.02], [0.0, 0.0, 18.02], [-15.51, 1.57, 19.59], [-15.51, 4.7, 19.59], [-0.0, 0.04, 21.24], [-15.52, 6.26, 21.15], [-0.01, 3.16, 20.91], [-15.56, 4.48, 22.55], [-15.52, 1.33, 22.99], [-17.73, 2.78, 24.71], [-15.5, 3.13, 24.27], [-17.71, 6.18, 24.12], [-15.44, 4.95, 25.49], [-17.32, 1.26, 48.4], [-14.45, 5.62, 48.26], [-16.35, 5.93, 47.53], [-1.57, 1.73, 47.5], [-17.29, 4.46, 46.38], [-16.68, 2.15, 46.42], [-1.89, 4.4, 46.28], [-14.39, 2.41, 46.09], [-16.65, 5.5, 44.46], [-1.75, 1.24, 44.41], [-17.39, 1.38, 44.37], [-14.34, 5.42, 44.3], [-14.36, 2.29, 42.62], [-17.38, 4.52, 42.53], [-1.74, 4.39, 42.52], [-16.65, 2.38, 42.48], [-14.38, 5.58, 40.82], [-1.88, 1.33, 40.75], [-16.66, 5.51, 40.62], [-17.34, 1.4, 40.56], [-1.87, 4.47, 38.89], [-16.51, 2.3, 38.85], [-14.43, 2.43, 38.84], [-17.32, 4.38, 38.75], [-17.32, 1.24, 37.08], [-14.43, 5.56, 36.99], [-16.51, 5.44, 36.98], [-1.88, 1.34, 36.94], [-17.33, 4.53, 35.28], [-16.66, 2.38, 35.21], [-1.88, 4.47, 35.09], [-14.38, 2.45, 35.02], [-16.65, 5.51, 33.35], [-1.74, 1.26, 33.31], [-17.39, 1.38, 33.31], [-14.36, 5.42, 33.21], [-14.36, 2.28, 31.54], [-17.4, 4.49, 31.47], [-1.76, 4.37, 31.44], [-16.68, 2.33, 31.35], [-14.33, 5.58, 29.72], [-1.74, 1.27, 29.65], [-16.58, 5.16, 29.44], [-17.22, 1.24, 29.44], [-1.55, 4.89, 28.43], [-16.26, 2.82, 28.46], [-14.48, 2.44, 27.42], [-17.37, 4.31, 27.46], [-11.41, 3.35, 48.4], [-8.54, 1.44, 48.26], [-10.44, 1.75, 47.53], [-13.39, 3.82, 47.5], [-11.38, 0.29, 46.38], [-10.77, 4.24, 46.42], [-13.71, 0.22, 46.28], [-8.48, 4.5, 46.09], [-10.74, 1.32, 44.46], [-13.57, 3.33, 44.41], [-11.48, 3.47, 44.37], [-8.43, 1.24, 44.3], [-8.45, 4.38, 42.62], [-11.47, 0.34, 42.53], [-13.56, 0.21, 42.52], [-10.74, 4.47, 42.48], [-8.47, 1.4, 40.82], [-13.7, 3.42, 40.75], [-10.75, 1.33, 40.62], [-11.43, 3.49, 40.56], [-13.69, 0.29, 38.89], [-10.6, 4.39, 38.85], [-8.52, 4.52, 38.84], [-11.4, 0.2, 38.75], [-11.41, 3.33, 37.08], [-8.52, 1.39, 36.99], [-10.6, 1.26, 36.98], [-13.7, 3.42, 36.94], [-11.42, 0.35, 35.28], [-10.75, 4.47, 35.21], [-13.7, 0.29, 35.09], [-8.47, 4.54, 35.02], [-10.74, 1.33, 33.35], [-13.56, 3.35, 33.31], [-11.47, 3.47, 33.31], [-8.45, 1.24, 33.21], [-8.45, 4.34, 31.55], [-11.49, 0.31, 31.52], [-13.58, 0.2, 31.45], [-10.74, 4.46, 31.18], [-8.44, 1.37, 29.74], [-13.94, 3.31, 29.47], [-10.69, 1.01, 29.51], [-11.53, 3.27, 29.43], [-13.41, 0.72, 28.27], [-10.45, 4.88, 28.61], [-8.7, 4.42, 27.52], [-11.4, 0.16, 27.54], [-5.5, 5.44, 48.4], [-2.63, 3.53, 48.26], [-4.53, 3.84, 47.53], [-7.48, 5.91, 47.5], [-5.47, 2.37, 46.38], [-4.85, 0.06, 46.42], [-7.8, 2.31, 46.28], [-2.57, 0.32, 46.09], [-4.82, 3.41, 44.46], [-7.66, 5.42, 44.41], [-5.57, 5.56, 44.37], [-2.52, 3.33, 44.3], [-2.54, 0.2, 42.62], [-5.56, 2.43, 42.53], [-7.65, 2.3, 42.52], [-4.83, 0.29, 42.48], [-2.56, 3.49, 40.82], [-7.79, 5.51, 40.75], [-4.84, 3.42, 40.62], [-5.52, 5.58, 40.56], [-7.78, 2.38, 38.89], [-4.69, 0.21, 38.85], [-2.61, 0.34, 38.84], [-5.49, 2.29, 38.75], [-5.5, 5.42, 37.08], [-2.61, 3.48, 36.99], [-4.69, 3.35, 36.98], [-7.79, 5.51, 36.94], [-5.51, 2.44, 35.28], [-4.84, 0.29, 35.21], [-7.79, 2.38, 35.09], [-2.56, 0.36, 35.02], [-4.83, 3.42, 33.35], [-7.65, 5.44, 33.31], [-5.56, 5.56, 33.31], [-2.54, 3.33, 33.21], [-2.54, 0.18, 31.53], [-5.57, 2.39, 31.49], [-7.65, 2.27, 31.45], [-4.84, 0.26, 31.14], [-2.56, 3.42, 29.75], [-8.06, 5.38, 29.5], [-4.84, 3.03, 29.4], [-5.63, 5.33, 29.38], [-7.5, 2.71, 28.23], [-4.57, 0.67, 28.53], [-2.66, 0.4, 27.72], [-5.55, 2.15, 27.39]], "relaxed_positions_A": [[-11.08, 1.95, 7.6], [-13.29, 5.99, 8.44], [-11.08, 0.06, 8.61], [-13.29, 3.15, 8.64], [-11.08, 4.52, 9.96], [-11.08, 1.29, 10.45], [-13.3, 3.16, 11.73], [-11.08, 3.12, 11.72], [-13.3, 6.25, 11.82], [-11.08, 1.57, 13.32], [-11.08, 4.7, 13.32], [-13.3, 0.0, 14.89], [-11.08, 0.0, 14.89], [-13.3, 3.13, 14.89], [-11.08, 4.7, 16.45], [-11.08, 1.57, 16.45], [-13.3, 3.13, 18.02], [-11.08, 3.13, 18.02], [-13.3, 0.0, 18.02], [-11.08, 1.57, 19.59], [-11.08, 4.7, 19.59], [-13.29, 6.29, 21.23], [-11.07, 6.23, 21.18], [-13.28, 3.11, 21.04], [-11.04, 4.37, 22.46], [-11.04, 1.33, 22.97], [-13.25, 2.79, 24.58], [-11.03, 3.13, 24.29], [-13.29, 6.18, 24.18], [-10.96, 5.05, 25.27], [-6.64, 1.95, 7.6], [-8.86, 5.99, 8.44], [-6.65, 0.06, 8.61], [-8.86, 3.15, 8.64], [-6.65, 4.52, 9.96], [-6.65, 1.29, 10.45], [-8.86, 3.16, 11.73], [-6.65, 3.12, 11.72], [-8.87, 6.25, 11.82], [-6.65, 1.57, 13.32], [-6.65, 4.7, 13.32], [-8.87, 0.0, 14.89], [-6.65, 0.0, 14.89], [-8.87, 3.13, 14.89], [-6.65, 4.7, 16.45], [-6.65, 1.57, 16.45], [-8.87, 3.13, 18.02], [-6.65, 3.13, 18.02], [-8.87, 0.0, 18.02], [-6.65, 1.57, 19.59], [-6.65, 4.7, 19.59], [-8.85, 0.05, 21.2], [-6.64, 6.25, 21.19], [-8.84, 3.11, 21.04], [-6.66, 4.49, 22.62], [-6.62, 1.42, 22.96], [-8.86, 2.71, 24.76], [-6.64, 3.16, 24.44], [-8.78, 6.23, 24.11], [-6.67, 5.08, 25.53], [-2.21, 1.95, 7.6], [-4.43, 5.99, 8.44], [-2.21, 0.06, 8.61], [-4.43, 3.15, 8.64], [-2.21, 4.52, 9.96], [-2.22, 1.29, 10.45], [-4.43, 3.16, 11.73], [-2.21, 3.12, 11.72], [-4.44, 6.25, 11.82], [-2.22, 1.57, 13.32], [-2.22, 4.7, 13.32], [-4.43, 0.0, 14.89], [-2.22, 0.0, 14.89], [-4.43, 3.13, 14.89], [-2.22, 4.7, 16.45], [-2.22, 1.57, 16.45], [-4.43, 3.13, 18.02], [-2.22, 3.13, 18.02], [-4.43, 0.0, 18.02], [-2.22, 1.57, 19.59], [-2.22, 4.7, 19.59], [-4.43, 0.02, 21.23], [-2.21, 6.24, 21.19], [-4.45, 3.11, 21.08], [-2.19, 4.41, 22.49], [-2.2, 1.35, 22.98], [-4.39, 2.78, 24.67], [-2.19, 3.16, 24.31], [-4.47, 6.19, 24.21], [-2.18, 5.06, 25.36], [-15.51, 1.95, 7.6], [-17.73, 5.99, 8.44], [-15.51, 0.06, 8.61], [-17.73, 3.15, 8.64], [-15.51, 4.52, 9.96], [-15.52, 1.29, 10.45], [-17.73, 3.16, 11.73], [-15.51, 3.12, 11.72], [-0.0, 6.25, 11.82], [-15.51, 1.57, 13.32], [-15.51, 4.7, 13.32], [0.0, 0.0, 14.89], [-15.51, 0.0, 14.89], [0.0, 3.13, 14.89], [-15.51, 4.7, 16.45], [-15.51, 1.57, 16.45], [0.0, 3.13, 18.02], [-15.51, 3.13, 18.02], [0.0, 0.0, 18.02], [-15.51, 1.57, 19.59], [-15.51, 4.7, 19.59], [0.0, 0.06, 21.21], [-15.51, 6.25, 21.18], [-0.01, 3.12, 21.03], [-15.53, 4.45, 22.54], [-15.5, 1.35, 22.98], [-17.71, 2.78, 24.68], [-15.49, 3.14, 24.31], [-17.69, 6.22, 24.18], [-15.45, 5.01, 25.48], [-17.35, 1.23, 48.43], [-14.48, 5.59, 48.29], [-16.38, 5.9, 47.55], [-1.6, 1.7, 47.52], [-17.32, 4.44, 46.4], [-16.7, 2.13, 46.44], [-1.92, 4.37, 46.31], [-14.41, 2.39, 46.12], [-16.67, 5.47, 44.49], [-1.78, 1.22, 44.43], [-17.42, 1.35, 44.4], [-14.37, 5.4, 44.33], [-14.39, 2.26, 42.64], [-17.41, 4.49, 42.55], [-1.76, 4.37, 42.54], [-16.68, 2.35, 42.5], [-14.41, 5.55, 40.84], [-1.91, 1.3, 40.77], [-16.68, 5.49, 40.65], [-17.36, 1.37, 40.58], [-1.9, 4.44, 38.92], [-16.54, 2.28, 38.88], [-14.46, 2.4, 38.87], [-17.34, 4.35, 38.78], [-17.34, 1.21, 37.11], [-14.46, 5.54, 37.01], [-16.54, 5.41, 37.0], [-1.9, 1.31, 36.96], [-17.36, 4.51, 35.3], [-16.69, 2.35, 35.23], [-1.91, 4.44, 35.11], [-14.41, 2.42, 35.04], [-16.68, 5.49, 33.38], [-1.76, 1.23, 33.34], [-17.41, 1.36, 33.33], [-14.39, 5.4, 33.24], [-14.38, 2.27, 31.56], [-17.42, 4.48, 31.49], [-1.78, 4.36, 31.47], [-16.71, 2.31, 31.37], [-14.37, 5.58, 29.74], [-1.8, 1.28, 29.62], [-16.63, 5.2, 29.44], [-17.27, 1.24, 29.45], [-1.61, 4.92, 28.41], [-16.28, 2.86, 28.51], [-14.53, 2.47, 27.39], [-17.41, 4.34, 27.47], [-11.44, 3.32, 48.43], [-8.57, 1.41, 48.29], [-10.47, 1.72, 47.55], [-13.42, 3.79, 47.52], [-11.41, 0.26, 46.4], [-10.79, 4.22, 46.44], [-13.74, 0.19, 46.31], [-8.5, 4.48, 46.12], [-10.76, 1.29, 44.49], [-13.6, 3.31, 44.43], [-11.51, 3.44, 44.4], [-8.46, 1.22, 44.33], [-8.48, 4.35, 42.64], [-11.5, 0.31, 42.55], [-13.58, 0.19, 42.54], [-10.77, 4.44, 42.5], [-8.5, 1.37, 40.84], [-13.73, 3.39, 40.77], [-10.77, 1.31, 40.65], [-11.45, 3.46, 40.58], [-13.72, 0.26, 38.92], [-10.63, 4.37, 38.88], [-8.55, 4.49, 38.87], [-11.43, 0.17, 38.78], [-11.43, 3.3, 37.11], [-8.54, 1.36, 37.01], [-10.63, 1.23, 37.0], [-13.72, 3.4, 36.96], [-11.45, 0.33, 35.3], [-10.78, 4.44, 35.23], [-13.73, 0.26, 35.11], [-8.5, 4.51, 35.04], [-10.77, 1.31, 33.38], [-13.59, 3.32, 33.34], [-11.5, 3.45, 33.33], [-8.48, 1.22, 33.24], [-8.46, 4.34, 31.55], [-11.51, 0.29, 31.53], [-13.6, 0.19, 31.48], [-10.78, 4.42, 31.24], [-8.47, 1.35, 29.77], [-13.94, 3.31, 29.45], [-10.74, 1.06, 29.51], [-11.57, 3.28, 29.46], [-13.47, 0.75, 28.28], [-10.5, 4.91, 28.63], [-8.69, 4.47, 27.62], [-11.46, 0.19, 27.55], [-5.53, 5.41, 48.43], [-2.66, 3.5, 48.29], [-4.56, 3.81, 47.55], [-7.51, 5.88, 47.52], [-5.5, 2.35, 46.4], [-4.88, 0.04, 46.44], [-7.83, 2.28, 46.31], [-2.59, 0.3, 46.12], [-4.85, 3.38, 44.49], [-7.69, 5.4, 44.43], [-5.6, 5.53, 44.4], [-2.55, 3.31, 44.33], [-2.57, 0.17, 42.64], [-5.59, 2.4, 42.55], [-7.67, 2.28, 42.54], [-4.86, 0.26, 42.5], [-2.59, 3.46, 40.84], [-7.82, 5.48, 40.77], [-4.86, 3.4, 40.65], [-5.54, 5.55, 40.58], [-7.81, 2.35, 38.92], [-4.72, 0.19, 38.88], [-2.64, 0.31, 38.87], [-5.52, 2.26, 38.78], [-5.52, 5.39, 37.11], [-2.63, 3.45, 37.01], [-4.72, 3.32, 37.0], [-7.81, 5.49, 36.96], [-5.54, 2.42, 35.3], [-4.86, 0.26, 35.23], [-7.82, 2.35, 35.11], [-2.59, 0.33, 35.04], [-4.86, 3.4, 33.38], [-7.68, 5.41, 33.34], [-5.59, 5.54, 33.33], [-2.57, 3.31, 33.24], [-2.56, 0.18, 31.55], [-5.58, 2.39, 31.47], [-7.67, 2.26, 31.47], [-4.89, 0.2, 31.32], [-2.59, 3.44, 29.77], [-7.82, 5.41, 29.53], [-4.87, 3.06, 29.35], [-5.52, 5.41, 29.4], [-7.54, 2.71, 28.27], [-4.57, 0.78, 28.44], [-2.65, 0.46, 27.65], [-5.61, 2.24, 27.31]], "largest_force_eV_per_A": 0.058}, "notes_on_the_results": {"warnings": ["The slab of Na₃OCl carries a field, by which its levels are put 0.13 eV higher at the interface than in its middle. The values are less sure for that.", "The joined cell has next to no gap in r²SCAN, so the offsets depend on how the states there are filled."]}, "run_times": ["structure search with the learned potential PET-MAD and D3 (264 atoms): 454 s on 16 vCPUs (Intel Xeon).", "r²SCAN+rVV10 potentials and edges of a bulk crystal in our DFT code, 2 runs (5 to 12 atoms): 4 to 11 s each on 16 vCPUs (AMD EPYC).", "HSE06 band edges of a bulk crystal in our DFT code, 2 runs (5 to 12 atoms): 7 to 19 s each on 16 vCPUs (AMD EPYC).", "r²SCAN+rVV10 relaxation of a slab in our DFT code (264 atoms): 1,436 s on 60 vCPUs (AMD EPYC).", "r²SCAN+rVV10 single point of a slab in our DFT code (264 atoms): 654 s on 60 vCPUs (AMD EPYC).", "r²SCAN+rVV10 relaxation of a slab in our DFT code, 2 runs (120 to 144 atoms): 47 to 334 s each on 16 vCPUs (AMD EPYC).", "r²SCAN+rVV10 single point of a slab in our DFT code, 2 runs (120 to 144 atoms): 49 to 123 s each on 16 vCPUs (AMD EPYC)."]}